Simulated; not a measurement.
{"formula": "Zr2Ta3Rh", "space_group": "P6_3/mmc", "property": "orbital make-up of the electronic states", "method": {"name": "r²SCAN, with Löwdin's projections of the states", "program": "our DFT code", "known_error": "In our tests on 61 crystals, our DFT code and VASP agreed within 0.05 eV on a centre and 1 point on a share nine times in ten, but another choice of orbitals often changes a share by 10 to 60% of itself, and typically moves a centre by 0.1 eV, or by 0.3 for an early metal's d and 0.7 for a metal's p."}, "notes": ["Our DFT code projects the states on free atoms' orbitals, made orthogonal by Löwdin's method, and our own script averages over energy, so counts and shares are approximate.", "A shell's centre is the mean energy of the middle 80% of its filled states, over all its element's atoms, and its marks are the means around their 10% and 90% points. Its count includes its share of the bonds, so a formally empty shell has one too.", "Energies are from the Fermi level, and states are counted down to −12 eV, or −17 for Zr 4d and Ta 5d. A shell may have gaps between its marks, so its centre is a mean and needn't be a level. Weight in a distant band can pull a mark far out, and the centre too.", "Densities of states are of both spins, and are converged to about 5%, except beside narrow peaks and in dips. Those at the Fermi level are averaged over about 0.1 eV, so beside a steep edge they take in its tail.", "The rest of the states lies in shells that aren't named, such as most elements' outer s, or in no orbital, as between the atoms. Most metals' empty p shells aren't projected on, so their neighbours' counts and shares take in part of that weight.", "These states are calculated without spin–orbit coupling, which would split Ta 5d."], "values": {"filled_shells": {"Zr 4d": {"electrons_per_atom": 2.9, "centre_eV": -1.56, "lower_mark_eV": -3.8, "upper_mark_eV": -0.4}, "Ta 5d": {"electrons_per_atom": 4.0, "centre_eV": -1.93, "lower_mark_eV": -4.2, "upper_mark_eV": -0.5}, "Rh 4d": {"electrons_per_atom": 8.2, "centre_eV": -3.4, "lower_mark_eV": -4.5, "upper_mark_eV": -1.7}}, "states_at_the_fermi_level_per_eV_per_atom": 0.57, "mean_states_per_eV_per_atom_in_ranges_from_the_fermi_level": {"−1.5 to 0 eV": 1.16, "−0.3 to 0 eV": 0.67, "0 to 0.3 eV": 0.66, "0 to 1.5 eV": 0.87}, "shares_at_the_fermi_level_percent": {"Ta 5d": 48, "Zr 4d": 30, "Rh 4d": 11, "the rest": 11}, "states_at_the_fermi_level_per_eV_per_atom_of_its_element": {"Zr 4d": 0.51, "Ta 5d": 0.55, "Rh 4d": 0.38}}, "structure": {"cell": {"a": 5.578, "c": 8.584}, "sites": [["Zr", "4f", "1/3", "2/3", 0.059], ["Ta", "6h", 0.8312, 0.6624, 0.25], ["Rh", "2a", 0, 0, 0]], "relaxed_in": "r²SCAN", "starting_structure": "a guess, made by putting other elements into another crystal's structure, and relaxing or resizing it with learned potentials"}, "ground_state": {"method": "r²SCAN", "program": "our DFT code", "energy_above_hull_meV_per_atom": 0, "magnetic_order": "none"}, "notes_on_the_results": {"notes": ["Within 1.5 eV of the Fermi level the density of states, per eV and atom and averaged over about 0.1 eV, is highest (1.71) at −1.00 eV. It stays above half of that from −2.23 to −0.33 eV, which reaches beyond those 1.5 eV. Within 1.5 eV of the Fermi level it is lowest (0.56) at +0.05 eV."]}, "run_times": {"this_property": ["Our DFT code, r²SCAN single point with density of states (12 atoms, 256 k-points, 1,568-point k-mesh for the density of states): 23 s on 16 vCPUs (AMD EPYC)."]}}